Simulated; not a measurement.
{"series": "Defects between the sites in α-Al2O3, at the charge -1", "what_changes": "the guest", "about": "These values are gathered from the members' own records, and the series may have further members that aren't given here. A pair of members is compared in the methods that have both. The methods disagree on it if two put it in opposite orders, each by more than any stated margin, and it's otherwise too close to tell if one is within that margin. Signs are counted likewise. A percentage is null where the mean size is within the margin. Agreement between methods doesn't show that they're right.", "quantities": [{"quantity": "the relaxation volume with the Fermi level tied to the valence band's edge, in Å³", "methods_and_checks": ["Plane-wave PAW DFT, from supercells' stresses, with each method on its own lattice. Against measurements, and as a share of their mean size, HSE06 missed the volumes of 12 dopants in Si, Ge, GaAs and diamond by 20% on average, the pressure shifts of 16 levels in Si, Ge, GaAs and InP by 19%, and the traceless dipoles of 6 defects in Si and diamond by 26%, with every clear sign right. Most of those levels' shifts are largely the band's own. No other host was checked, and so no oxide or nitride."], "members": [{"member": "an interstitial Au", "note": "The search had doubts of its own about this state, such as a rearranged host or a poor fit to a point charge.", "HSE06": 26.4, "DD-r²SCAN": 26.0, "r²SCAN": 26.8}, {"member": "an interstitial C", "note": "The search had doubts of its own about this state, such as a rearranged host or a poor fit to a point charge.", "HSE06": 12.9, "DD-r²SCAN": 12.1, "r²SCAN": 12.8}, {"member": "an interstitial H", "HSE06": 5.2, "DD-r²SCAN": 5.1, "r²SCAN": 5.3}, {"member": "an interstitial N", "HSE06": 9.7, "DD-r²SCAN": 9.5, "r²SCAN": 9.8}], "agreement": {"margin": 0.7, "all methods": {"on_each_member's_sign": {"agree": 4, "disagree": 0}, "on_each_pair's_order": {"agree": 6, "disagree": 0}}, "DD-r²SCAN against HSE06": {"on_each_member's_sign": {"agree": 4, "disagree": 0}, "on_each_pair's_order": {"agree": 6, "disagree": 0}, "mean_difference": -0.375, "mean_absolute_difference_as_percent_of_the_mean_size": 2.8, "mean_absolute_difference_in_changes_between_members_as_percent_of_their_mean_size": 3.4}, "r²SCAN against HSE06": {"on_each_member's_sign": {"agree": 4, "disagree": 0}, "on_each_pair's_order": {"agree": 6, "disagree": 0}, "mean_difference": 0.125, "mean_absolute_difference_as_percent_of_the_mean_size": 1.3, "mean_absolute_difference_in_changes_between_members_as_percent_of_their_mean_size": 2.2}}}]}